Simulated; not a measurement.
{"formula": "SrMg3SnN4", "space_group": "I4_1/a", "property": "orbital make-up of the electronic states", "method": {"name": "r²SCAN, with Löwdin's projections of the states", "program": "our DFT code", "known_error": "In our tests on 61 crystals, our DFT code and VASP agreed within 0.05 eV on a centre and 1 point on a share nine times in ten, but another choice of orbitals often changes a share by 10 to 60% of itself, and typically moves a centre by 0.1 eV, or by 0.3 for an early metal's d and 0.7 for a metal's p."}, "notes": ["Our DFT code projects the states on free atoms' orbitals, made orthogonal by Löwdin's method, and our own script averages over energy, so counts and shares are approximate.", "A shell's centre is the mean energy of the middle 80% of its filled states, over all its element's atoms, and its marks are the means around their 10% and 90% points. Its count includes its share of the bonds, so a formally empty shell has one too.", "What a shell has below the lowest energy that is counted, as in the 2s bands of N, O and F, is left out, so its count can be short.", "Energies are from the valence-band top, and states are counted down to −12 eV, or −17 for Sn 5s. A shell may have gaps between its marks, so its centre is a mean and needn't be a level. Weight in a distant band can pull a mark far out, and the centre too.", "The shares of the highest filled and the lowest empty state are means over any states that are degenerate with them. Those within 0.3 eV can differ, since a flatter band nearby can outweigh that state.", "The empty d shell of Sr is projected on for the shares, and not for the counts.", "The d shell of Sr is wide enough to take in part of the neighbours' states, so its weight in the filled states can be too high.", "These states are calculated without spin–orbit coupling, which would split Sn 5p.", "The remaining notes are on the crystal's structure and ground state.", "The gap in r²SCAN is typically 20 to 30% too narrow, by our tests."], "caution": "Some of these results are doubtful; see the notes after them.", "structure": {"origin_choice": 2, "cell": {"a": 12.107, "c": 13.835}, "sites": [["Sr", "16f", 0.245, 0.0002, 0.3125], ["Mg", "16f", 0.0209, 0.4069, 0.8137], ["Mg", "16f", 0.0238, 0.4076, 0.5609], ["Mg", "16f", 0.0241, 0.4117, 0.0642], ["Sn", "16f", 0.024, 0.4119, 0.3113], ["N", "16f", 0.0723, 0.0829, 0.4352], ["N", "16f", 0.0749, 0.0795, 0.1883], ["N", "16f", 0.0761, 0.0789, 0.6867], ["N", "16f", 0.0746, 0.0813, 0.9399]], "relaxed_in": "r²SCAN", "starting_structure": "a guess, made by putting other elements into another crystal's structure, and relaxing or resizing it with learned potentials"}, "values": {"filled_shells": {"Sn 5s": {"electrons_per_atom": 1.0, "centre_eV": -8.21, "lower_mark_eV": -14.1, "upper_mark_eV": -5.2}, "Sn 5p": {"electrons_per_atom": 1.3, "centre_eV": -2.97, "lower_mark_eV": -3.8, "upper_mark_eV": -1.5}, "N 2p": {"electrons_per_atom": 4.8, "centre_eV": -1.54, "lower_mark_eV": -3.9, "upper_mark_eV": -0.3}}, "shares_within_0.3_eV_of_the_valence_band_top_percent": {"N 2p": 94, "Sr 4d": 2, "the rest": 4}, "shares_within_0.3_eV_of_the_conduction_band_bottom_percent": {"N 2p": 21, "Sn 5s": 8, "Sn 5p": 3, "Sr 4d": 1, "the rest": 67}, "shares_of_the_highest_filled_state_percent": {"N 2p": 95, "Sr 4d": 2, "the rest": 3}, "shares_of_the_lowest_empty_state_percent": {"N 2p": 14, "Sn 5s": 8, "Sn 5p": 2, "Sr 4d": 1, "the rest": 75}}, "ground_state": {"method": "r²SCAN", "program": "our DFT code", "energy_above_hull_meV_per_atom": 0, "magnetic_order": "none"}, "notes_on_the_results": {"notes": ["The rest of the states lies in shells that aren't named, such as most elements' outer s, or in no orbital, as between the atoms. At the conduction-band bottom it is so large that the named shells are a poor description. Most metals' empty p shells aren't projected on, so their neighbours' counts and shares take in part of that weight."]}, "run_times": {"this_property": ["Our DFT code, r²SCAN single point with density of states, 2 runs (72 atoms, 3×3×3 k-mesh, 7×7×7 k-mesh for the density of states): 6.4 to 8.7 min each on 16 vCPUs (Intel Xeon).", "Of these, the runs added for the analysis of the shells (methods run: r²SCAN) used 1.7 vCPU-hours.", "Of these, the runs added for the analysis of the band edges (methods run: r²SCAN) used 2.3 vCPU-hours.", "A calculation may also rest on runs that weren't added for it."]}}